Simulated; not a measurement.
{"material": "F-43m InSb(110) on P6₃/mmc InGaO₃(10-12)", "family": "junctions of semiconductors and insulators", "design": {"substrate": "InGaO3", "film": "InSb", "fit": 1}, "method": "One abrupt interface between two stoichiometric slabs in vacuum, at 0 K, with the film strained to the substrate. Indices are on the axes of each space group's standard setting. Each crystal was relaxed beforehand in r²SCAN+rVV10 in VASP. The learned potential PET-MAD ranked its faces and endings, and with D3 chose the arrangement, and but for magnetic metals and some other magnets set the film's thinning and inner displacements and each slab's far face, which DFT holds as they are. r²SCAN+rVV10 in our DFT code (PAW, 480 eV, dipole correction) relaxed up to 6 Å on each side of the interface, and the same atoms of each slab alone, for up to three pairs of endings. The values are those of the pair with the highest work of separation less the cost of its two cuts, which is the potential's less what the bare slabs gain in DFT. Band edges are those of the unstrained bulk crystals in HSE06, plus any spin–orbit shift, lined up by the atoms' potentials in each slab's middle, and followed to the interface along any field there. The spin–orbit shifts of InSb are HSE06's own, on that build. They're how far the whole zone's edges move, against the mean potential, when the coupling is turned on. The spin–orbit shifts of InGaO₃ are from r²SCAN in VASP.", "check_against_measurements": {"summary": "The valence offsets were compared with published measurements on 103 pairs, whatever face was measured, and the conduction offsets on 40, many of them derived from measured gaps. They were 0.91 and 0.93 eV off (root mean square). Half of the valence offsets were within 0.38 eV, but 19 missed by over 1 eV, and the worst by 3.9 eV. Sorted afterwards, those with a face that is said to be made neutral by a partly filled plane, or with a warning of a field, did no better than predicting no change, and those with a gap of over 6 eV were about 1.2 eV off. The work and the dipole are unchecked. About a fifth of the library was added after this comparison: most of its magnets, ordered alloys and semimetals, every crystal of over 24 atoms, and those with Pr, Nd or a noble gas.", "properties": {"valence offset": {"bar": "missed, with a mean error in a change of 0.92 eV, against a bar of 0.35 and 1.76 for predicting no change", "least_change_taken_as_resolved": "0.95 eV"}, "conduction offset": {"bar": "missed, with a mean error in a change of 0.70 eV, against a bar of 0.35 and 1.42 for predicting no change", "least_change_taken_as_resolved": "0.95 eV"}}}, "known_limit": "Our DFT code often warns that a k-mesh, which is shifted off Γ, lacks the crystal's symmetry. For 107 bulk crystals with that warning, the HSE06 gaps were within 0.1 eV of VASP's. Its effect on the slabs is untested.", "warnings": ["Nothing tests how far the two crystals would react in time, or whether this interface could be grown. Other faces, endings or oxygen contents can give very different values."], "caution": "Some of these results are doubtful; see the notes after them.", "substrate": {"formula": "InGaO3", "space_group": "P6_3/mmc", "lattice_lengths_A": [3.322, 3.322, 12.027], "face": "(10-12)", "cells_in_the_ending": 1, "outer_planes_before_relaxing": "O₂, GaO at 0.9 Å, In₂ at 1.3 Å, GaO at 1.7 Å (the cut goes through a plane of O₄, and leaves it partly filled, with O₂)", "on_the_relaxed_bare_face": "each element's outermost atom lies at a depth of 0.0 Å for O, 0.9 Å for Ga and 1.0 Å for In", "hse06_gap_eV": 3.29, "r2scan_rvv10_gap_without_spin_orbit_coupling_eV": 2.19, "spin_orbit_coupling_included": true, "bare_ionisation_energy_eV": 9.2, "bare_electron_affinity_eV": 5.92}, "film": {"formula": "InSb", "space_group": "F-43m", "lattice_lengths_A": [6.528, 6.528, 6.528], "face": "(110)", "cells_in_the_ending": 1, "outer_planes_before_relaxing": "InSb, InSb at 2.3 Å", "on_the_relaxed_bare_face": "each element's outermost atom lies at a depth of 0.0 Å for Sb and 0.9 Å for In", "note": "The lattice lengths are the unstrained crystal's, and the bare levels the strained film's.", "hse06_gap_eV": 0.06, "r2scan_rvv10_gap_without_spin_orbit_coupling_eV": 0.09, "spin_orbit_coupling_included": true, "bare_ionisation_energy_eV": 4.54, "bare_electron_affinity_eV": 4.47}, "fit": "3 cells of InSb(110) on 2 of InGaO₃(10-12), with [001] along [1-210], in 88.6 Å² and 200 atoms; the film is strained by +1.8% and −3.7% in the plane and +0.2% along its normal", "values": {"valence_offset_eV": null, "conduction_offset_eV": null, "work_of_separation_J_per_m2": 0.81, "shortest_distance_across_A": 2.09, "interface_dipole_eV": null, "alignment": null}, "standard_errors": {"valence_offset_eV": null, "conduction_offset_eV": null, "interface_dipole_eV": null}, "definitions": {"valence_offset_eV": "The film's valence edge less the substrate's.", "conduction_offset_eV": "The film's conduction edge less the substrate's.", "work_of_separation_J_per_m2": "The energy to part the interface into two relaxed slabs, with the film still strained.", "shortest_distance_across_A": "The shortest distance between an atom of the substrate and one of the film.", "interface_dipole_eV": "How far joining raises the film's levels against the substrate's, from where a common vacuum level puts them.", "standard_errors": "Rough allowances for tied endings, a field in a slab, charge in r²SCAN's bands or a semimetal's gap on the k-mesh. They aren't statistical, and leave out the method's own error."}, "search": ["the learned potential PET-MAD, with D3's dispersion, relaxed 32 placings, and has a work of separation of 1.00 J/m² for this one", "InGaO₃ ends, before relaxing and in one cell of its face, in O₂, GaO at 0.9 Å, In₂ at 1.3 Å, GaO at 1.7 Å (the cut goes through a plane of O₄, and leaves it partly filled, with O₂)", "InSb ends, before relaxing and in one cell of its face, in InSb, InSb at 2.3 Å"], "other_endings": [], "bonding": "shortest distance across 2.09 Å (Sb–O, the film's atom first); contacts within 1.17 times their covalent radii and 0.7 Å of both atoms' shortest: Sb–O 1.1 per nm² at 2.09 Å, In–O 2.3 per nm² at 2.12–2.23 Å, Sb–In 1.1 per nm² at 2.90 Å", "structure": {"cell_A": [[6.643, 0.0, 0.0], [0.0, 13.332, 0.0], [0.0, 0.0, 53.76]], "symbols": "O O Ga O In In O Ga O O O O Ga O In In O Ga O O O O Ga O In In O Ga O O O O Ga O In In O Ga O O O O Ga O In In O Ga O O O O Ga O In In O Ga O O O O Ga O In In O Ga O O O O Ga O In In O Ga O O O O Ga O In In O Ga O O O O Ga O In In O Ga O O O O Ga O In In O Ga O O O O Ga O In In O Ga O O O O Ga O In In O Ga O O O O Ga O In In O Ga O O In Sb In Sb In Sb In Sb In Sb In Sb In Sb In Sb In Sb In Sb In Sb In Sb In Sb In Sb In Sb In Sb In Sb In Sb In Sb In Sb In Sb In Sb In Sb In Sb In Sb In Sb In Sb In Sb In Sb In Sb", "substrate_atoms": 140, "positions_from_the_learned_potential_A": [[1.64, 6.36, 6.53], [1.66, 2.35, 6.82], [0.0, 2.12, 7.48], [6.64, 10.96, 7.3], [6.63, 5.93, 7.58], [1.66, 12.19, 7.96], [6.64, 0.28, 8.13], [0.0, 9.48, 8.43], [6.64, 7.76, 9.0], [0.0, 3.12, 9.12], [1.66, 10.02, 9.18], [1.67, 5.36, 9.1], [1.66, 3.62, 9.92], [1.66, 12.45, 10.11], [1.66, 7.05, 10.37], [0.0, 0.51, 10.4], [1.66, 1.82, 10.81], [1.66, 10.68, 10.96], [1.66, 8.87, 11.66], [1.66, 4.42, 11.7], [0.0, 11.05, 11.75], [3.32, 6.61, 11.69], [3.32, 4.83, 12.56], [0.0, 0.34, 12.59], [0.0, 8.37, 13.0], [1.66, 1.7, 13.0], [3.32, 3.06, 13.41], [0.0, 11.91, 13.43], [0.0, 10.14, 14.27], [0.0, 5.65, 14.29], [1.66, 12.32, 14.29], [1.66, 7.83, 14.32], [1.66, 6.07, 15.16], [1.66, 1.58, 15.18], [1.66, 9.61, 15.59], [0.0, 2.94, 15.59], [1.66, 4.3, 16.0], [1.66, 13.15, 16.02], [1.66, 11.38, 16.87], [1.66, 6.9, 16.89], [0.0, 0.23, 16.89], [3.32, 9.07, 16.91], [3.32, 7.31, 17.75], [0.0, 2.82, 17.78], [0.0, 10.85, 18.19], [1.66, 4.18, 18.19], [3.32, 5.55, 18.6], [0.0, 1.06, 18.62], [6.64, 12.6, 19.54], [6.62, 8.14, 19.48], [1.66, 1.48, 19.47], [1.66, 10.34, 19.53], [1.66, 8.59, 20.26], [1.67, 4.1, 20.44], [1.65, 12.09, 20.81], [6.63, 5.5, 20.75], [1.64, 6.84, 21.09], [1.65, 2.31, 21.16], [1.59, 0.53, 21.98], [1.67, 9.35, 22.04], [0.04, 2.62, 22.17], [3.29, 11.61, 22.29], [3.33, 9.85, 22.96], [0.09, 5.52, 23.02], [6.63, 0.19, 23.42], [1.62, 7.03, 23.2], [3.2, 8.2, 23.92], [0.05, 3.78, 23.68], [1.75, 3.49, 24.45], [1.68, 13.28, 24.62], [4.96, 6.36, 6.53], [4.99, 2.35, 6.82], [3.32, 2.12, 7.48], [3.32, 10.96, 7.3], [3.31, 5.93, 7.58], [4.98, 12.19, 7.96], [3.32, 0.28, 8.13], [3.32, 9.48, 8.43], [3.32, 7.76, 9.0], [3.32, 3.12, 9.12], [4.98, 10.02, 9.18], [4.99, 5.36, 9.1], [4.98, 3.62, 9.92], [4.98, 12.45, 10.11], [4.98, 7.05, 10.37], [3.32, 0.51, 10.4], [4.98, 1.82, 10.81], [4.98, 10.68, 10.96], [4.98, 8.87, 11.66], [4.98, 4.42, 11.7], [3.32, 11.05, 11.75], [6.64, 6.61, 11.69], [6.64, 4.83, 12.56], [3.32, 0.34, 12.59], [3.32, 8.37, 13.0], [4.98, 1.7, 13.0], [6.64, 3.06, 13.41], [3.32, 11.91, 13.43], [3.32, 10.14, 14.27], [3.32, 5.65, 14.29], [4.98, 12.32, 14.29], [4.98, 7.83, 14.32], [4.98, 6.07, 15.16], [4.98, 1.58, 15.18], [4.98, 9.61, 15.59], [3.32, 2.94, 15.59], [4.98, 4.3, 16.0], [4.98, 13.15, 16.02], [4.98, 11.38, 16.87], [4.98, 6.9, 16.89], [3.32, 0.23, 16.89], [6.64, 9.07, 16.91], [6.64, 7.31, 17.75], [3.32, 2.82, 17.78], [3.32, 10.85, 18.19], [4.98, 4.18, 18.19], [6.64, 5.55, 18.6], [3.32, 1.06, 18.62], [3.32, 12.62, 19.53], [3.33, 8.12, 19.49], [4.99, 1.49, 19.49], [4.98, 10.33, 19.53], [4.97, 8.55, 20.32], [4.98, 4.09, 20.47], [4.98, 12.06, 20.81], [3.34, 5.55, 20.72], [5.0, 6.84, 21.29], [5.02, 2.3, 21.21], [5.03, 0.49, 22.0], [4.92, 9.4, 22.03], [3.32, 2.52, 22.14], [6.63, 11.56, 22.37], [6.6, 9.76, 22.83], [3.23, 5.51, 22.92], [3.29, 0.27, 23.28], [4.98, 6.86, 23.53], [6.63, 8.23, 23.87], [3.39, 3.78, 23.54], [5.02, 3.48, 24.28], [4.9, 0.64, 24.65], [6.38, 1.55, 46.38], [1.16, 12.66, 47.23], [2.51, 12.67, 44.72], [4.23, 1.56, 44.62], [5.9, 1.55, 42.34], [0.96, 12.66, 42.34], [2.57, 12.66, 40.03], [4.28, 1.55, 40.03], [5.9, 1.55, 37.71], [0.96, 12.66, 37.71], [2.57, 12.66, 35.4], [4.28, 1.55, 35.4], [5.9, 1.55, 33.09], [0.96, 12.66, 33.09], [2.57, 12.66, 30.77], [4.28, 1.55, 30.77], [6.02, 1.54, 28.56], [0.8, 12.52, 28.63], [2.45, 12.54, 26.46], [4.25, 1.35, 26.44], [6.38, 6.0, 46.38], [1.16, 3.78, 47.23], [2.51, 3.78, 44.72], [4.23, 6.0, 44.62], [5.9, 5.99, 42.34], [0.96, 3.77, 42.34], [2.57, 3.77, 40.03], [4.28, 5.99, 40.03], [5.9, 5.99, 37.71], [0.96, 3.77, 37.71], [2.57, 3.77, 35.4], [4.28, 5.99, 35.4], [5.9, 5.99, 33.09], [0.96, 3.77, 33.09], [2.57, 3.77, 30.77], [4.28, 5.99, 30.77], [5.92, 6.11, 28.48], [0.89, 3.83, 28.56], [2.68, 3.7, 26.46], [4.35, 5.97, 26.2], [6.38, 10.44, 46.38], [1.16, 8.22, 47.23], [2.51, 8.22, 44.72], [4.23, 10.44, 44.62], [5.9, 10.44, 42.34], [0.96, 8.22, 42.34], [2.57, 8.22, 40.03], [4.28, 10.44, 40.03], [5.9, 10.44, 37.71], [0.96, 8.22, 37.71], [2.57, 8.22, 35.4], [4.28, 10.44, 35.4], [5.9, 10.44, 33.09], [0.96, 8.22, 33.09], [2.57, 8.22, 30.77], [4.28, 10.44, 30.77], [5.7, 10.36, 28.32], [1.0, 8.31, 28.37], [3.05, 8.39, 26.36], [4.43, 10.69, 25.72]], "relaxed_positions_A": [[1.64, 6.36, 6.53], [1.66, 2.35, 6.82], [0.0, 2.12, 7.48], [6.64, 10.96, 7.3], [6.63, 5.93, 7.58], [1.66, 12.19, 7.96], [6.64, 0.28, 8.13], [0.0, 9.48, 8.43], [6.64, 7.76, 9.0], [0.0, 3.12, 9.12], [1.66, 10.02, 9.18], [1.67, 5.36, 9.1], [1.66, 3.62, 9.92], [1.66, 12.45, 10.11], [1.66, 7.05, 10.37], [0.0, 0.51, 10.4], [1.66, 1.82, 10.81], [1.66, 10.68, 10.96], [1.66, 8.87, 11.66], [1.66, 4.42, 11.7], [0.0, 11.05, 11.75], [3.32, 6.61, 11.69], [3.32, 4.83, 12.56], [0.0, 0.34, 12.59], [0.0, 8.37, 13.0], [1.66, 1.7, 13.0], [3.32, 3.06, 13.41], [0.0, 11.91, 13.43], [0.0, 10.14, 14.27], [0.0, 5.65, 14.29], [1.66, 12.32, 14.29], [1.66, 7.83, 14.32], [1.66, 6.07, 15.16], [1.66, 1.58, 15.18], [1.66, 9.61, 15.59], [0.0, 2.94, 15.59], [1.66, 4.3, 16.0], [1.66, 13.15, 16.02], [1.66, 11.38, 16.87], [1.66, 6.9, 16.89], [0.0, 0.23, 16.89], [3.32, 9.07, 16.91], [3.32, 7.31, 17.75], [0.0, 2.82, 17.78], [0.0, 10.85, 18.19], [1.66, 4.18, 18.19], [3.32, 5.55, 18.6], [0.0, 1.06, 18.62], [6.64, 12.61, 19.51], [6.62, 8.15, 19.46], [1.66, 1.49, 19.46], [1.66, 10.33, 19.52], [1.65, 8.57, 20.27], [1.68, 4.09, 20.42], [1.64, 12.08, 20.82], [6.63, 5.46, 20.78], [1.64, 6.82, 21.1], [1.65, 2.3, 21.18], [1.59, 0.53, 21.99], [1.66, 9.34, 22.02], [0.03, 2.66, 22.14], [3.3, 11.6, 22.27], [3.31, 9.83, 22.92], [0.08, 5.5, 23.03], [6.63, 0.15, 23.46], [1.62, 7.0, 23.23], [3.2, 8.22, 23.93], [0.05, 3.75, 23.7], [1.75, 3.5, 24.48], [1.7, 13.21, 24.63], [4.96, 6.36, 6.53], [4.99, 2.35, 6.82], [3.32, 2.12, 7.48], [3.32, 10.96, 7.3], [3.31, 5.93, 7.58], [4.98, 12.19, 7.96], [3.32, 0.28, 8.13], [3.32, 9.48, 8.43], [3.32, 7.76, 9.0], [3.32, 3.12, 9.12], [4.98, 10.02, 9.18], [4.99, 5.36, 9.1], [4.98, 3.62, 9.92], [4.98, 12.45, 10.11], [4.98, 7.05, 10.37], [3.32, 0.51, 10.4], [4.98, 1.82, 10.81], [4.98, 10.68, 10.96], [4.98, 8.87, 11.66], [4.98, 4.42, 11.7], [3.32, 11.05, 11.75], [6.64, 6.61, 11.69], [6.64, 4.83, 12.56], [3.32, 0.34, 12.59], [3.32, 8.37, 13.0], [4.98, 1.7, 13.0], [6.64, 3.06, 13.41], [3.32, 11.91, 13.43], [3.32, 10.14, 14.27], [3.32, 5.65, 14.29], [4.98, 12.32, 14.29], [4.98, 7.83, 14.32], [4.98, 6.07, 15.16], [4.98, 1.58, 15.18], [4.98, 9.61, 15.59], [3.32, 2.94, 15.59], [4.98, 4.3, 16.0], [4.98, 13.15, 16.02], [4.98, 11.38, 16.87], [4.98, 6.9, 16.89], [3.32, 0.23, 16.89], [6.64, 9.07, 16.91], [6.64, 7.31, 17.75], [3.32, 2.82, 17.78], [3.32, 10.85, 18.19], [4.98, 4.18, 18.19], [6.64, 5.55, 18.6], [3.32, 1.06, 18.62], [3.32, 12.62, 19.51], [3.33, 8.12, 19.47], [4.99, 1.49, 19.47], [4.98, 10.32, 19.52], [4.97, 8.54, 20.31], [4.98, 4.08, 20.44], [4.98, 12.06, 20.82], [3.33, 5.52, 20.74], [5.0, 6.83, 21.27], [5.02, 2.28, 21.21], [5.03, 0.49, 21.99], [4.92, 9.37, 22.02], [3.32, 2.54, 22.13], [6.63, 11.55, 22.34], [6.6, 9.76, 22.84], [3.25, 5.5, 22.94], [3.3, 0.25, 23.3], [4.98, 6.86, 23.53], [6.63, 8.22, 23.88], [3.39, 3.76, 23.56], [5.02, 3.48, 24.33], [4.91, 0.58, 24.67], [6.37, 1.58, 46.44], [1.16, 12.69, 47.29], [2.51, 12.69, 44.78], [4.22, 1.58, 44.68], [5.89, 1.57, 42.4], [0.95, 12.68, 42.4], [2.57, 12.68, 40.09], [4.27, 1.57, 40.09], [5.89, 1.57, 37.77], [0.95, 12.68, 37.77], [2.57, 12.68, 35.46], [4.27, 1.57, 35.46], [5.89, 1.57, 33.15], [0.95, 12.68, 33.15], [2.57, 12.68, 30.83], [4.27, 1.57, 30.83], [6.01, 1.55, 28.61], [0.83, 12.55, 28.66], [2.49, 12.55, 26.48], [4.25, 1.38, 26.47], [6.37, 6.02, 46.44], [1.16, 3.8, 47.29], [2.51, 3.8, 44.78], [4.22, 6.02, 44.68], [5.89, 6.02, 42.4], [0.95, 3.8, 42.4], [2.57, 3.8, 40.09], [4.27, 6.02, 40.09], [5.89, 6.02, 37.77], [0.95, 3.8, 37.77], [2.57, 3.8, 35.46], [4.27, 6.02, 35.46], [5.89, 6.02, 33.15], [0.95, 3.8, 33.15], [2.57, 3.8, 30.83], [4.27, 6.02, 30.83], [5.92, 6.14, 28.55], [0.89, 3.85, 28.6], [2.67, 3.72, 26.5], [4.36, 5.98, 26.22], [6.37, 10.46, 46.44], [1.16, 8.24, 47.29], [2.51, 8.25, 44.78], [4.22, 10.47, 44.68], [5.89, 10.46, 42.4], [0.95, 8.24, 42.4], [2.57, 8.24, 40.09], [4.27, 10.46, 40.09], [5.89, 10.46, 37.77], [0.95, 8.24, 37.77], [2.57, 8.24, 35.46], [4.27, 10.46, 35.46], [5.89, 10.46, 33.15], [0.95, 8.24, 33.15], [2.57, 8.24, 30.83], [4.27, 10.46, 30.83], [5.69, 10.41, 28.38], [0.99, 8.34, 28.41], [3.0, 8.38, 26.36], [4.46, 10.66, 25.78]], "largest_force_eV_per_A": 0.042}, "notes_on_the_results": {"warnings": ["The slab of InGaO₃ carries a field. The values are less sure for that.", "Alone, the slab of InGaO₃ has states deep in its gap, as a face that isn't fully reconstructed does. Its bare levels, the dipole and the work may therefore be far from a real surface's, and so may the line-up where the crystals hardly bond.", "Spin–orbit coupling may close or invert InSb's gap, so its edges may be out by a few tenths of an eV.", "The comparison with measurements had no search of the whole zone, and took every spin–orbit shift from r²SCAN, so it doesn't test how the edges of InSb are found here."], "why_null": "Values of valence_offset_eV, conduction_offset_eV, interface_dipole_eV and alignment that aren't known to be sound are left out."}, "run_times": ["structure search with the learned potential PET-MAD and D3 (200 atoms): 561 s on 16 vCPUs (AMD EPYC).", "r²SCAN+rVV10 potentials and edges of a bulk crystal in our DFT code, 2 runs (2 to 10 atoms): 5 to 6 s each on 16 vCPUs (AMD EPYC).", "HSE06 band edges of a bulk crystal in our DFT code, 2 runs (2 to 10 atoms): 6 to 8 s each on 16 vCPUs (AMD EPYC).", "r²SCAN+rVV10 relaxation of a slab in our DFT code, 3 runs (60 to 200 atoms): 78 to 1,222 s each on 16 vCPUs (AMD EPYC).", "r²SCAN+rVV10 single point of a slab in our DFT code, 3 runs (60 to 200 atoms): 69 to 596 s each on 16 vCPUs (AMD EPYC, Intel Xeon).", "HSE06 band edges of InGaO₃, at listed points and over the zone, in our DFT code (10 atoms): 13 s on 16 vCPUs (AMD EPYC).", "HSE06 band edges of InSb, at listed points and over the zone, in our DFT code (2 atoms): 8 s on 16 vCPUs (AMD EPYC).", "HSE06 band edges of InSb over the zone, without and with spin–orbit coupling, each started from r²SCAN, in our DFT code (2 atoms): 74 s on 16 vCPUs (Intel Xeon)."]}